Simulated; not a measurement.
{"series": "Adsorption of compounds of Ti on bare anatase TiO₂(101)", "what_changes": "the ligands", "about": "These values are gathered from the members' own records, and the series may have further members that aren't given here. A pair of members is compared in the methods that have both. The methods disagree on it if two put it in opposite orders, each by more than any stated margin, and it's otherwise too close to tell if one is within that margin. Signs are counted likewise. A percentage is null where the mean size is within the margin. Agreement between methods doesn't show that they're right.", "quantities": [{"quantity": "adsorption energy, in eV", "methods_and_checks": ["Plane-wave PAW DFT, with one adsorbate in a periodic slab's cell. A learned potential proposed the poses, r²SCAN+rVV10 relaxed the best, and the other functionals took its lowest structure, which they relaxed again on metals and left as it was elsewhere, so another form may be lower in them. Each value is for the lowest structure found in which the adsorbate stays whole, counted from the clean slab and the free adsorbate, and is negative for binding. A member that reacted in every start, or in effect in its lowest structure, is missing. Reactions weren't searched for and no barrier was calculated, so a member with no remark on a lower product may be only metastable too. Members can also differ in their cell, as each one's coverage shows, and unlike surfaces in their slab's thickness and in how fully they're ended."], "members": [{"member": "TiF4", "note": "0.9 per nm²; Ti bonded to the surface's O at 2.18 Å; its class is unchecked against measurements", "r²SCAN+rVV10": -1.59, "rev-vdW-DF2": -1.14, "RPBE-D3": -0.79, "HSE06-D3": -1.41, "ωB97M-V": -1.47}, {"member": "TiCl4", "note": "0.9 per nm²; Ti bonded to the surface's O at 1.90 Å; its class is unchecked against measurements", "r²SCAN+rVV10": -1.78, "rev-vdW-DF2": -1.3, "RPBE-D3": -0.84, "HSE06-D3": -2.06, "ωB97M-V": -1.74}, {"member": "TiBr4", "note": "0.9 per nm²; Ti bonded to the surface's O at 1.92 Å; its class is unchecked against measurements", "r²SCAN+rVV10": -1.76, "rev-vdW-DF2": -1.28, "RPBE-D3": -0.92, "HSE06-D3": -2.23, "ωB97M-V": -1.77}, {"member": "TiI4", "note": "0.9 per nm²; Ti bonded to the surface's O at 1.89 Å; its class is unchecked against measurements", "r²SCAN+rVV10": -1.81, "rev-vdW-DF2": -1.44, "RPBE-D3": -1.37, "HSE06-D3": -2.46, "ωB97M-V": -1.96}, {"member": "Ti(OMe)4", "note": "0.9 per nm²; O bonded to the surface's Ti at 2.04 Å; counted from the monomer, though its vapour can be largely dimers; its class is unchecked against measurements", "r²SCAN+rVV10": -2.68, "rev-vdW-DF2": -2.23, "RPBE-D3": -2.0, "HSE06-D3": -2.72, "ωB97M-V": -2.68}, {"member": "Ti(NMe2)4", "note": "0.5 per nm²; N bonded to the surface's Ti at 2.09 Å, with 2 Ti–N bonds much stretched; the search also met a lower product of a reaction, at -2.43 eV in r²SCAN+rVV10; its class is unchecked against measurements; its own record has a doubt", "r²SCAN+rVV10": -2.13, "rev-vdW-DF2": -1.58, "RPBE-D3": -1.62, "HSE06-D3": -2.25, "ωB97M-V": -2.1}, {"member": "Ti(OiPr)4", "note": "0.5 per nm²; O bonded to the surface's Ti at 2.02 Å; the search also met a lower product of a reaction, at -3.11 eV in r²SCAN+rVV10; its class is unchecked against measurements", "r²SCAN+rVV10": -2.65, "rev-vdW-DF2": -2.12, "RPBE-D3": -2.12, "HSE06-D3": -2.8, "ωB97M-V": -2.74}], "agreement": {"margin": 0.05, "all methods": {"on_each_member's_sign": {"agree": 7, "disagree": 0}, "on_each_pair's_order": {"agree": 14, "disagree": 2, "too_close_to_tell": 5}}, "rev-vdW-DF2 against r²SCAN+rVV10": {"on_each_member's_sign": {"agree": 7, "disagree": 0}, "on_each_pair's_order": {"agree": 17, "disagree": 0, "too_close_to_tell": 4}, "mean_difference": 0.473, "mean_absolute_difference_as_percent_of_the_mean_size": 23.0, "mean_absolute_difference_in_changes_between_members_as_percent_of_their_mean_size": 13.5}, "RPBE-D3 against r²SCAN+rVV10": {"on_each_member's_sign": {"agree": 7, "disagree": 0}, "on_each_pair's_order": {"agree": 16, "disagree": 0, "too_close_to_tell": 5}, "mean_difference": 0.677, "mean_absolute_difference_as_percent_of_the_mean_size": 32.9, "mean_absolute_difference_in_changes_between_members_as_percent_of_their_mean_size": 45.0}, "HSE06-D3 against r²SCAN+rVV10": {"on_each_member's_sign": {"agree": 7, "disagree": 0}, "on_each_pair's_order": {"agree": 15, "disagree": 1, "too_close_to_tell": 5}, "mean_difference": -0.219, "mean_absolute_difference_as_percent_of_the_mean_size": 13.1, "mean_absolute_difference_in_changes_between_members_as_percent_of_their_mean_size": 65.0}, "ωB97M-V against r²SCAN+rVV10": {"on_each_member's_sign": {"agree": 7, "disagree": 0}, "on_each_pair's_order": {"agree": 17, "disagree": 0, "too_close_to_tell": 4}, "mean_difference": -0.00857, "mean_absolute_difference_as_percent_of_the_mean_size": 3.1, "mean_absolute_difference_in_changes_between_members_as_percent_of_their_mean_size": 20.6}}}]}